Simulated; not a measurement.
{"reaction": "Pt(CH3)2(CO)2 + SiH2Cl2 → PtH(SiHCl2)(CH3)2(CO)2", "what": "Oxidative addition in the gas: the metal inserts into the Si–H bond of SiH2Cl2.", "about": "One reaction of two uncharged molecules in the gas. The first is a precursor for atomic layer or chemical vapour deposition, a fragment of one or the product of its earlier exchanges, and the other a co-reactant, etchant, by-product or radical that it may meet. Such reactions run where doses overlap, and are only analogues of those on a surface. The reaction was listed by rule, so the same pair may react faster in another way, and its molecules may never have been made. Each is taken as a monomer, though some, such as BH3 and many of Al's, dimerise. Formulas show which atoms are joined, and no multiple bonds.", "method": {"program": "PySCF 2.15.1, in Gaussian basis sets with density fitting. Elements beyond Kr have scalar-relativistic core potentials, and lighter ones no relativity.", "search": "The learned potential OrbMol-v2 searched each molecule's shapes, conformers and spins. It sought the path from random guesses with the bonds half made, and by drawing the free molecules together, and followed each saddle down on both sides. Isomers of one complex are taken to interconvert freely.", "structures": "The lowest few forms of each molecule and the lowest path's saddles were relaxed in ωB97X-D3(BJ), in def2-TZVP with def2-SVP on C and H. So were that path's intermediates, and the reactants' complex and the deepest one where the potential binds them by over 34 kJ/mol, in one whole spin. That functional also gave the harmonic vibrations (by finite differences), the dipoles, the Mayer bond orders and the Hirshfeld charges, whose free atoms are spherical, spin-restricted Hartree–Fock ones.", "energies": "Single points on those structures in def2-TZVPD, with no counterpoise correction. ωB97M-V is the main method, and each molecule has the spin that is lowest in it. Open shells are unrestricted, and so is a singlet saddle, pair's complex or molecule with a partly filled d shell, where ωB97X-D3(BJ) finds that lower. Those states were tested for stability only in that functional, from which the others start. The d⁰ molecules of Cr, Ru and Os were tested too, unless a doubt says otherwise, but are taken as open shells only where all four functionals prefer that by 8 kJ/mol or more, since exact exchange favours it. Other singlet molecules are restricted and untested. r²SCAN has no exact exchange, and usually puts barriers too low. Spin–orbit coupling is left out, but for the levels of free O, OH and halogen atoms, which are from separate first-order PBE0 runs in our DFT code.", "thermal_terms": "Ideal gases at 1 bar, of rigid rotors with unscaled harmonic vibrations, each in one conformer. The entropy of modes under about 100 cm⁻¹ is damped by Grimme's formula. All the methods share these terms.", "rates": "Transition-state theory from the free reactants over each saddle, with Eckart's tunnelling. That is in series with their meeting, as hard spheres 5 Å across, and with the products' parting, by detailed balance with such a meeting (or for a single product, with its falling apart at kT/h). They're forward rates, in the limit of high pressure, with any complex in a steady state. An error of 10 kJ/mol changes one eightfold at 300 °C. The shared entropies' error can be tenfold too, and isn't in the spread."}, "known_errors": ["Against measurements on small molecules, ωB97M-V missed three of our five marks. Its reaction enthalpies are off by 7 kJ/mol on average (8%) in 27 cases with no transition metal, which passed, and by 20 (24%) in 14 with one, which missed. Its 16 rates of abstraction are off threefold on average, which passed. Its 12 other rates are off twentyfold, and their changes between like cases by 106%, which missed. The worst are its only two of transition metals: Ti(NMe2)4 with NH3 is ten million times too slow, for no known reason, and Fe(CO)4 with H2, which changes spin, 20,000 times too fast. Its 20 activation energies are off by 7 kJ/mol (42%), which missed. In that order CCSD(T), which lacks that Ti case, is off by 6%, 16%, elevenfold, eightfold and 21%. Four more cases have no calculated rate. Nearly all the rates are of silanes and germanes, and none is of Mo, W, Ru, Rh or Ir, nor of an exchange between centres, a silylation, an addition to an oxo or a transfer of O.", "In 47 random cases with a rate, most of them small, a separate search from other random starts gave one over ten times higher in 1 (2%), by 300,000 times, and over ten times lower in 2.", "DFT refines only the potential's lowest saddle for a stage, unless that fails. "], "molecules": {"Pt(CH3)2(CO)2": {"spin": "singlet", "charges_e": ["Pt +0.27"], "dipole_D": 1.46, "symmetry_number": 2}, "SiH2Cl2": {"spin": "singlet", "reacting_bonds": ["Si–H 1.47 Å, order 0.94"], "charges_e": ["Si +0.35"], "dipole_D": 1.23, "symmetry_number": 2}, "PtH(SiHCl2)(CH3)2(CO)2": {"spin": "singlet", "reacting_bonds": ["Pt–Si 2.31 Å, order 0.84", "Pt–H 1.62 Å, order 0.75"], "charges_e": ["Pt +0.32"], "dipole_D": 3.88, "symmetry_number": 1}}, "the_parted_bond_in_the_product": "Si–H 2.77 Å, order 0.06", "reaction_enthalpy_at_298_K_kJ_mol": {"ωB97M-V": 5.2, "PW6B95-D3(BJ)": 21.1, "PBE0-D3(BJ)": 8.4, "r²SCAN-D4": 11.5, "range": "15.9 kJ/mol, 138% of their mean size", "signs": "agree"}, "of_which_zero_point_kJ_mol": 5.2, "reaction_entropy_at_298_K_J_mol_K": -177.4, "ωB97M-V_reaction_free_energy_at_1_bar_kJ_mol": {"100 °C": 72.0, "200 °C": 90.3, "300 °C": 108.5, "400 °C": 126.5}, "paths": [{"whole_spin": "singlet", "tries": 152, "path": "The lowest found. A lower one may exist.", "stages": [{"saddle_between": "the reactants' complex and the product, by descents in DFT", "imaginary_mode_cm-1": "163i", "enthalpy_over_the_free_reactants_at_298_K_kJ_mol": {"ωB97M-V": 72.8, "PW6B95-D3(BJ)": 77.9, "PBE0-D3(BJ)": 68.2, "r²SCAN-D4": 71.7, "range": "9.7 kJ/mol, 13% of their mean size", "signs": "agree"}, "of_which_zero_point_kJ_mol": 1.9, "entropy_at_298_K_J_mol_K": -181.7, "parting": ["Si–H 1.64 Å, order 0.69"], "forming": ["Pt–Si 2.53 Å, order 0.38", "Pt–H 1.78 Å, order 0.25"], "charge_on_the_first_reactants_atoms_e": 0.14, "structure_Å": "Pt 0.00 0.00 0.00; C 1.18 -0.90 -1.49; H 1.52 -0.14 -2.21; H 2.05 -1.41 -1.06; H 0.59 -1.64 -2.05; C -1.27 0.50 -1.65; H -1.18 -0.26 -2.44; H -0.95 1.47 -2.05; H -2.33 0.57 -1.37; C -1.24 1.04 1.11; O -1.98 1.68 1.69; C 1.71 0.77 0.67; O 2.71 1.20 0.97; Cl -3.14 -1.66 0.85; Si -1.34 -2.15 0.00; H -1.53 -2.31 -1.45; H -0.12 -1.53 0.89; Cl -0.90 -4.07 0.62"}]}], "rates": {"°C": [100, 200, 300, 400], "log10_rate_constant_cm3_per_molecule_and_s": {"ωB97M-V": [-26.2, -23.9, -22.4, -21.3], "PW6B95-D3(BJ)": [-26.9, -24.5, -22.9, -21.7], "PBE0-D3(BJ)": [-25.5, -23.4, -22.0, -21.0], "r²SCAN-D4": [-26.0, -23.8, -22.3, -21.2], "range": [1.4, 1.1, 0.9, 0.7]}, "ωB97M-V_log10_chance_per_collision": [-16.6, -14.4, -12.9, -11.8], "ωB97M-V_limited_at_300_°C_by": "a saddle", "ωB97M-V_tunnelling_factor_at_the_highest_saddle": [1.0, 1.0, 1.0, 1.0]}, "doubts": ["A single product has to lose its energy in collisions, so at a reactor's low pressure the rate can be far lower, or the product may fall apart in another way."], "run_times": ["search over shapes, conformers and spins, with the learned potential OrbMol-v2, 3 runs (5 to 18 atoms): 13 to 147 s each on 4 vCPUs (AMD EPYC, Intel Xeon).", "ωB97X-D3(BJ) relaxations and vibrations, and single points in four functionals, in PySCF (13 atoms): 477 s on 8 vCPUs (AMD EPYC).", "ωB97X-D3(BJ) relaxations and vibrations, and single points in four functionals, in PySCF (5 atoms): 66 s on 4 vCPUs (AMD EPYC).", "ωB97X-D3(BJ) relaxations and vibrations, and single points in four functionals, in PySCF (18 atoms): 2,787 s on 16 vCPUs (AMD EPYC).", "search for a reaction's path, with the learned potential OrbMol-v2, 2 runs (18 atoms): 290 to 811 s each on 16 vCPUs (AMD EPYC, Intel Xeon).", "ωB97X-D3(BJ) saddle search and vibrations, and single points in four functionals, in PySCF (18 atoms): 3,513 s on 16 vCPUs (Intel Xeon)."]}